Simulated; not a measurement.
{"formula": "Ag3Sn5P6", "space_group": "I-43m", "property": "orbital make-up of the electronic states", "method": {"name": "r²SCAN, with Löwdin's projections of the states", "program": "our DFT code", "known_error": "In our tests on 61 crystals, our DFT code and VASP agreed within 0.05 eV on a centre and 1 point on a share nine times in ten, but another choice of orbitals often changes a share by 10 to 60% of itself, and typically moves a centre by 0.1 eV, or by 0.3 for an early metal's d and 0.7 for a metal's p."}, "notes": ["Our DFT code projects the states on free atoms' orbitals, made orthogonal by Löwdin's method, and our own script averages over energy, so counts and shares are approximate.", "A shell's centre is the mean energy of the middle 80% of its filled states, over all its element's atoms, and its marks are the means around their 10% and 90% points. Its count includes its share of the bonds, so a formally empty shell has one too.", "Energies are from the valence-band top, and states are counted down to −12 eV, or −17 for Sn 5s, Sn 5p and P 3p. A shell may have gaps between its marks, so its centre is a mean and needn't be a level. Weight in a distant band can pull a mark far out, and the centre too.", "The shares of the highest filled and the lowest empty state are means over any states that are degenerate with them. Those within 0.3 eV can differ, since a flatter band nearby can outweigh that state.", "The rest of the states lies in shells that aren't named, such as most elements' outer s, or in no orbital, as between the atoms. Most metals' empty p shells aren't projected on, so their neighbours' counts and shares take in part of that weight.", "These states are calculated without spin–orbit coupling, which would split Sn 5p."], "values": {"filled_shells": {"Ag 4d": {"electrons_per_atom": 9.8, "centre_eV": -4.32, "lower_mark_eV": -5.3, "upper_mark_eV": -3.0}, "Sn 5s": {"electrons_per_atom": 1.4, "centre_eV": -7.57, "lower_mark_eV": -12.2, "upper_mark_eV": -2.4}, "Sn 5p": {"electrons_per_atom": 2.2, "centre_eV": null, "lower_mark_eV": null, "upper_mark_eV": -1.3}, "P 3p": {"electrons_per_atom": 3.7, "centre_eV": -3.35, "lower_mark_eV": -6.9, "upper_mark_eV": -1.1}}, "shares_within_0.3_eV_of_the_valence_band_top_percent": {"P 3p": 35, "Sn 5s": 25, "Sn 5p": 18, "Ag 4d": 6, "the rest": 16}, "shares_within_0.3_eV_of_the_conduction_band_bottom_percent": {"Sn 5p": 32, "P 3p": 24, "Sn 5s": 19, "Ag 4d": 2, "the rest": 23}, "shares_of_the_highest_filled_state_percent": {"P 3p": 37, "Sn 5s": 27, "Sn 5p": 15, "Ag 4d": 6, "the rest": 15}, "shares_of_the_lowest_empty_state_percent": {"Sn 5p": 33, "Sn 5s": 21, "P 3p": 20, "Ag 4d": 1, "the rest": 24}}, "structure": {"cell": {"a": 10.925}, "sites": [["Ag", "12e", 0.1871, 0, 0], ["Sn", "8c", 0.2131, 0.2131, 0.2131], ["Sn", "12d", 0.25, 0.5, 0], ["P", "24g", 0.1225, 0.1225, 0.6489]], "relaxed_in": "r²SCAN", "starting_structure": "a guess, made by putting other elements into another crystal's structure, and relaxing or resizing it with learned potentials"}, "ground_state": {"method": "r²SCAN", "program": "our DFT code", "energy_above_hull_meV_per_atom": 19, "magnetic_order": "none"}, "notes_on_the_results": {"notes": ["Part of Sn 5p lies far down, among the s bands, which pull its lower mark down to −11.2 eV, and can pull its centre too, which comes out at −4.42 eV, so neither is given as a value.", "The remaining notes are on the crystal's structure and ground state.", "At its size, the gap in r²SCAN is typically 20 to 40% too narrow, by our tests, and can be under half the real one."]}, "run_times": {"this_property": ["Our DFT code, r²SCAN single point with density of states (28 atoms, 4×4×4 k-mesh, 7×7×7 k-mesh for the density of states): 31 s on 16 vCPUs (AMD EPYC)."]}}